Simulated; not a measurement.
{"formula": "Fr2KCdF6", "space_group": "Fm-3m", "property": "magnetic ordering temperature, exchange couplings and magnons", "method": {"name": "r²SCAN linear response, with a classical Monte Carlo", "program": "The DFT code and UppASD 6.0.2"}, "notes": ["These values belong to the calculated collinear order, which may well not be the real one, and another order would have others.", "The spins are turned slightly, with all the electrons free to relax, and the energy is mapped on E = −Σ J e·e over pairs of unit vectors, so a positive J favours parallel spins.", "The Curie–Weiss temperature is much rougher than an ordering temperature, and can have the wrong sign where couplings compete.", "A coupling's neighbours are the number of such pairs that an atom of its first site has, on average.", "The values leave out spin–orbit coupling.", "The remaining notes are on the crystal's structure and ground state.", "Nearly all the compounds of Fr from which the hull is built are copies of like elements' compounds, so a missing competing phase is likelier than usual.", "Without a U, r²SCAN can turn an insulating oxide or halide with moments into a metal.", "r²SCAN can give a metal moments that are too large, or that the real one lacks, and can choose the wrong order."], "caution": "Some of these results are doubtful; see the notes after them.", "structure": {"cell": {"a": 9.372}, "sites": [["Fr", "8c", 0.25, 0.25, 0.25], ["K", "4a", 0, 0, 0], ["Cd", "4b", 0.5, 0.5, 0.5], ["F", "24e", 0.2718, 0, 0]], "relaxed_in": "r²SCAN", "starting_structure": "a guess, made by putting other elements into another crystal's structure, with its cell estimated from like compounds, by learned potentials and a fit to DFT's volumes"}, "values": {"curie_temperature_K": 49, "mean_field_temperature_K": 366, "curie_weiss_temperature_K": 358, "model_keeps_the_order": true, "magnon_bandwidth_meV": 1950, "spin_wave_stiffness_meV_Å2": 429, "exchange_stiffness_pJ_per_m": 0.84, "mean_spins_with_what_they_induce_μB": {"Cd": 0.32, "F": 0.11}, "chief_couplings": [{"pair": "Cd–F", "distance_Å": 2.14, "neighbours": 6, "J_meV": 34.5}, {"pair": "F–F", "distance_Å": 3.02, "neighbours": 4, "J_meV": -0.44}, {"pair": "F–F", "distance_Å": 3.6, "neighbours": 4, "J_meV": 0.05}, {"pair": "F–F", "distance_Å": 4.28, "neighbours": 1, "J_meV": 17.2}, {"pair": "F–F", "distance_Å": 5.09, "neighbours": 1, "J_meV": 1.6}]}, "ground_state": {"method": "r²SCAN", "program": "dft", "energy_above_hull_meV_per_atom": 0, "magnetic_order": "ferromagnetic", "kind_of_order_is_decided_in_this_method": false}, "notes_on_the_results": {"notes": ["No d or f shell in it has a moment of over 0.25 μB, so the model takes the atoms with the largest moments for its spins. Such moments needn't act as rigid spins, so its temperatures may be far off.", "An oxide or a halide without a gap is often a false metal, whose couplings can be far from the real crystal's.", "In this calculation it is a metal.", "All of one atom's couplings add up to: Cd +210, F +52.2 meV. The model fades them out between 12 and 24 Å, and each sum is of the faded ones, though the chief couplings are given whole.", "In the model this order is stable against every small turn, so no spiral, canting or other order lies lower.", "Moments this small change their size as they turn, which the model leaves out, so the temperatures may be wrong by a factor of two or more.", "The magnons are from linear spin-wave theory without anisotropy. The higher magnons would be broadened by the electrons' spin flips. The model holds these small moments at a fixed size, so its magnons may be far off.", "The response is on a k-mesh of 432 points, with a smearing of 0.1 eV.", "A metal's distant couplings converge slowly. In our test on 142 metals of up to 16 atoms, by the force theorem, a k-mesh 1.5 times as fine, with the couplings faded out by 36 Å, changed the mean-field temperature by a median 1%. It changed those stiffnesses and magnon speeds that we would give as values by a median 3%, and one in ten by over 14%, and it reversed the order's stability against small turns in 9 of the metals.", "The remaining notes are on the crystal's structure and ground state.", "The crystal's relaxation began in space group I4/m with 10 atoms in the primitive cell, and ended within 0.03 Å of the higher symmetry of space group Fm-3m.", "The magnetic order is undecided, since the lowest states are too close to rank with confidence.", "The Cd ions lie on a symmetry axis and, by a rough count from the net moment, may have their d level partly filled. Uniform strains that split it led to no clearly lower state, but no run started from a Jahn–Teller distortion that alternates from ion to ion. So r²SCAN could have missed a gap that needs such a distortion, or an order of the orbitals or charges."]}, "run_times": {"this_property": ["r²SCAN single point (10 atoms, 4×4×4 k-mesh, spin-polarised, light settings): 15 s on 4 vCPUs (Intel Xeon).", "r²SCAN single point with exchange couplings (10 atoms, 432 k-points, spin-polarised): 11 min on 8 vCPUs (Intel Xeon).", "UppASD, classical Heisenberg Monte Carlo temperature scan with the model's ground state and spin waves (7 spins and 7,024 couplings per cell, supercells of some thousands of spins): 4.5 min on 2 vCPUs (AMD EPYC).", "Together these used 1.7 vCPU-hours."]}}